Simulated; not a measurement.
{"subject": "Diffusion of N as an interstitial along the (112)[1-10] symmetric tilt boundary of MoSi2 (C11b)", "series": ["Interstitials diffusing along the (112)[1-10] symmetric tilt boundary of MoSi2 (C11b), in which the moving element changes", "Diffusion of N as an interstitial along grain boundaries of MoSi2 (C11b), in which the boundary changes"], "method": "Plane-wave PAW r²SCAN, at a cutoff of 510 eV, with no spin–orbit coupling, zero-point energy, tunnelling or entropy. The periodic cell has 168 sites and one defect, 9.1 Å from its images. Its size is fixed, as are the atoms at its second boundary, 14.1 Å away. The perfect crystal's cell has 81 sites, and meshes that are about as dense. The perfect crystal's lowest form was also relaxed in r²SCAN in a cell of 432 sites. That changes its lowest energy by -0.02 eV in r²SCAN, -0.02 eV in PBEsol and -0.03 eV in RPBE, and the segregation energies count from there. The perfect crystal's barriers are still the smaller cell's. A learned potential proposed the defect's forms and the hops between them, some of several atoms at once, within about 4.5 Å of the boundary. An optimiser of ours then relaxed on r²SCAN's forces the forms that might be lowest, and the forms and saddles of the lowest routes, aiming at 0.03 eV/Å, on 5 k-points and with a Gaussian smearing of 0.25 eV. Those runs had no spin. For some lesser hop it found only a path that stays under the route's top, and no saddle. Hops in which atoms pass from site to site in a ring round the cell, or that take an antisite about half its width from the rest of the defect, were left out. Each relaxed hop was traced from end to end, in steps that move no atom by more than about 1 Å, so a short one may have no points but its ends and its top. No frequencies were calculated. Each energy is a single point on 24 k-points, with a search for lower electronic states, extrapolated from a smearing of 0.15 eV. There the program solves a few k-points and interpolates to the rest, and the search's trials take a coarser mesh. The other methods are such single points on r²SCAN's deciding structures, on 24 k-points, scaled to their own volume of MoSi2: PBEsol (480 eV, lengths × 0.9978) and RPBE (480 eV, lengths × 1.0101). Lengths, charges and moments are r²SCAN's. A route is a chain of hops that carries N on without end, at least partly along the named direction, and its migration barrier is its highest point over that defect's lowest form. Each migration barrier counts from the lowest state in its own cell, so where the boundary binds the mover it can have a higher one than the crystal and still carry more.", "known_errors": "In random cases without a gap, a second search, twice as hard and on another potential, changed the easiest direction's value by 0.03 eV on average (2% of the mean value), and by over 0.1 eV in 4 of 32, and the other direction's by 0.02 eV on average (1% of the mean value), and by over 0.1 eV in 3 of 32. In tests, mostly of metals' grain boundaries, a new search in a cell of about twice the area changed the easiest direction's value by 0.15 eV on average (8% of the mean value), and by over 0.1 eV in 7 of 12, and the other direction's by 0.13 eV on average (6% of the mean value), and by over 0.1 eV in 3 of 11. One ordered boundary or interface at 0 K isn't a real one, which is more disordered and has many routes. In MoSi2 and WSi2 a defect's energy can converge slowly with the cell's size. So a weak binding's sign may differ at a lower coverage. ", "lab_check": "Too few measurements could be compared to pass or fail our migration barriers in conducting compounds. The mean error of r²SCAN was 1.56 eV for 3 loosely measured activation energies of guests in films of TiN (205% of their size, with all of ours too high). Such measurements disagree widely, and a film may have open gaps between its grains.", "clean_boundary": {"method": "r²SCAN", "crystal": "C11b", "disorientation_deg": 60.05, "energy_J_m2": 1.623, "excess_volume_A": 0.39, "work_of_separation_J_m2": 3.45, "roomiest_hole_radius_A": 2.3, "roomiest_hole_radius_in_the_bulk_A": 1.73, "repeat_in_coincidence_cells": 1, "found_by": "A search of 1,605 trials on interatomic potentials, ranked by the learned PET-MAD, varied the grains' slide, the boundary's number of atoms and its repeat, at the crystal's composition. r²SCAN relaxed the lowest candidates, and this is the lowest of those that ended soundly, or the simplest that ties with it."}, "in_the_perfect_crystal": [{"defect": "N as an interstitial", "searched": {"PET-MAD": {"starts": 30, "forms": 3, "paths": 164}, "r²SCAN": {"forms": 2, "paths": 9, "further_tops_looked_at": 11}}, "forms": [{"form": "A", "N": {"neighbours_A": {"Si": [1.75, 1.76], "Mo": [2.05, 2.05]}, "next_atom_beyond_those_A": 2.48, "Voronoi_volume_A3": 8.5, "Bader_charge_e": -2.16}, "over_the_lowest_form_eV": {"r²SCAN": 0.0}}, {"form": "B", "N": {"neighbours_A": {"Si": [1.72, 1.72], "Mo": [1.97]}, "next_atom_beyond_those_A": 2.34, "Voronoi_volume_A3": 9.6, "Bader_charge_e": -2.12}, "over_the_lowest_form_eV": {"r²SCAN": 0.49}}], "main_hops": [{"hop": 1, "between_forms": ["B", "B"], "atoms_that_move_A": [["N", 0.82]], "N_at_the_top": {"neighbours_A": {"Si": [1.72, 1.72], "Mo": [2.03, 2.03]}, "next_atom_beyond_those_A": 2.87, "Voronoi_volume_A3": 9.4, "Bader_charge_e": -2.11}, "top_over_its_two_ends_eV": {"r²SCAN": [0.21, 0.21]}, "top_over_the_lowest_form_eV": {"r²SCAN": 0.7}}, {"hop": 2, "between_forms": ["A", "B"], "atoms_that_move_A": [["N", 1.56]], "N_at_the_top": {"neighbours_A": {"Si": [1.73, 1.89], "Mo": [1.97, 1.97]}, "next_atom_beyond_those_A": 2.48, "Voronoi_volume_A3": 9.0, "Bader_charge_e": -2.01}, "top_over_its_two_ends_eV": {"r²SCAN": [0.96, 0.47]}, "top_over_the_lowest_form_eV": {"r²SCAN": 0.96}}], "lowest_route_in_any_direction": {"hops_in_a_repeat": 3, "repeat_A": 3.2, "highest_hop": 2, "migration_barrier_eV": {"r²SCAN": 0.96, "PBEsol": 0.94, "RPBE": 0.87}}}], "at_the_boundary": [{"defect": "N as an interstitial", "searched": {"PET-MAD": {"starts": 65, "forms": 20, "paths": 654}, "r²SCAN": {"forms": 9, "paths": 8, "further_tops_looked_at": 28}}, "forms": [{"form": "A", "N": {"height_A": 0.56, "neighbours_A": {"Si": [1.71, 1.81, 1.82]}, "next_atom_beyond_those_A": 2.31, "Voronoi_volume_A3": 10.5, "Bader_charge_e": -2.34}, "over_the_lowest_form_eV": {"r²SCAN": 0.0}}, {"form": "B", "N": {"height_A": 0.0, "neighbours_A": {"Si": [1.8, 1.8], "Mo": [2.03]}, "next_atom_beyond_those_A": 2.51, "Voronoi_volume_A3": 12.0, "Bader_charge_e": -2.03}, "over_the_lowest_form_eV": {"r²SCAN": 0.22}}, {"form": "C", "N": {"height_A": 1.44, "neighbours_A": {"Si": [1.76, 1.77], "Mo": [2.06, 2.08]}, "next_atom_beyond_those_A": 2.46, "Voronoi_volume_A3": 9.8, "Bader_charge_e": -2.12}, "over_the_lowest_form_eV": {"r²SCAN": 0.22}}, {"form": "D", "N": {"height_A": 0.79, "neighbours_A": {"Si": [1.74, 1.84], "Mo": [2.05]}, "next_atom_beyond_those_A": 2.35, "Voronoi_volume_A3": 11.3, "Bader_charge_e": -2.0}, "over_the_lowest_form_eV": {"r²SCAN": 0.58}}, {"form": "E", "N": {"height_A": 0.0, "neighbours_A": {"Mo": [2.06, 2.07, 2.23, 2.23], "Si": [2.41, 2.41]}, "next_atom_beyond_those_A": 2.83, "Voronoi_volume_A3": 10.8}, "over_the_lowest_form_eV": {"r²SCAN": 0.79}}], "main_hops": [{"hop": 1, "between_forms": ["B", "A"], "atoms_that_move_A": [["N", 1.69]], "N_at_the_top": {"height_A": 0.26, "neighbours_A": {"Si": [1.69, 1.74], "Mo": [1.99]}, "next_atom_beyond_those_A": 2.32, "Voronoi_volume_A3": 11.2, "Bader_charge_e": -2.08}, "top_over_its_two_ends_eV": {"r²SCAN": [0.36, 0.59]}, "top_over_the_lowest_form_eV": {"r²SCAN": 0.59}}, {"hop": 2, "between_forms": ["A", "D"], "atoms_that_move_A": [["N", 1.1]], "N_at_the_top": {"height_A": 0.74, "neighbours_A": {"Si": [1.75, 1.79]}, "next_atom_beyond_those_A": 2.09, "Voronoi_volume_A3": 11.5, "Bader_charge_e": -2.03}, "top_over_its_two_ends_eV": {"r²SCAN": [0.69, 0.1]}, "top_over_the_lowest_form_eV": {"r²SCAN": 0.69}}, {"hop": 3, "between_forms": ["C", "C"], "atoms_that_move_A": [["N", 1.99]], "N_at_the_top": {"height_A": 1.39, "neighbours_A": {"Si": [1.79, 1.8, 1.87], "Mo": [2.02]}, "next_atom_beyond_those_A": 2.75, "Voronoi_volume_A3": 9.4, "Bader_charge_e": -2.24, "moment_muB": 0.06}, "top_over_its_two_ends_eV": {"r²SCAN": [0.51, 0.51]}, "top_over_the_lowest_form_eV": {"r²SCAN": 0.73}}, {"hop": 4, "between_forms": ["C", "D"], "atoms_that_move_A": [["N", 1.97]], "N_at_the_top": {"height_A": 0.71, "neighbours_A": {"Si": [1.74], "Mo": [2.02, 2.06]}, "next_atom_beyond_those_A": 2.46, "Voronoi_volume_A3": 11.5, "Bader_charge_e": -1.73}, "top_over_its_two_ends_eV": {"r²SCAN": [0.6, 0.24]}, "top_over_the_lowest_form_eV": {"r²SCAN": 0.83}}, {"hop": 5, "between_forms": ["E", "A"], "atoms_that_move_A": [["N", 2.19]], "N_at_the_top": {"height_A": 0.09, "neighbours_A": {"Mo": [1.98, 2.13, 2.21], "Si": [2.27]}, "next_atom_beyond_those_A": 2.52, "Voronoi_volume_A3": 11.2}, "top_over_its_two_ends_eV": {"r²SCAN": [0.35, 1.14]}, "top_over_the_lowest_form_eV": {"r²SCAN": 1.14}}, {"hop": 6, "between_forms": ["E", "B"], "atoms_that_move_A": [["N", 1.1]], "N_at_the_top": {"height_A": 0.0, "neighbours_A": {"Si": [2.0, 2.02], "Mo": [2.19, 2.2, 2.27, 2.42]}, "next_atom_beyond_those_A": 3.15, "Voronoi_volume_A3": 11.1}, "top_over_its_two_ends_eV": {"r²SCAN": [0.41, 0.97]}, "top_over_the_lowest_form_eV": {"r²SCAN": 1.19}}], "lowest_route_along_[1-10]": {"hops_in_a_repeat": 8, "repeat_A": {"[1-10]": 4.53, "[11-1]": 0.0}, "highest_hop": 4, "migration_barrier_eV": {"r²SCAN": 0.83, "PBEsol": 0.52, "RPBE": 0.54}}, "lowest_route_along_[11-1]": {"hops_in_a_repeat": 3, "repeat_A": {"[1-10]": 0.0, "[11-1]": 4.52}, "highest_hop": 6, "migration_barrier_eV": {"r²SCAN": 1.19, "PBEsol": 0.83, "RPBE": 0.99}}}], "result": {"in the perfect crystal": {"migration_barrier_eV": {"r²SCAN": 0.96, "PBEsol": 0.94, "RPBE": 0.87}}, "along [1-10]": {"migration_barrier_eV": {"r²SCAN": 0.83, "PBEsol": 0.52, "RPBE": 0.54}}, "along [11-1]": {"migration_barrier_eV": {"r²SCAN": 1.19, "PBEsol": 0.83, "RPBE": 0.99}}, "segregation_energy_eV_negative_if_bound": {"r²SCAN": -1.55, "PBEsol": -1.21, "RPBE": -1.2}, "easiest_top_over_the_lowest_state_in_the_perfect_crystal_eV": {"r²SCAN": -0.72, "PBEsol": -0.69, "RPBE": -0.66}, "easiest_direction_less_the_perfect_crystal_eV": {"r²SCAN": -0.13, "PBEsol": -0.42, "RPBE": -0.33}, "agreement": "The methods agree on the sign. In r²SCAN, PBEsol and RPBE the migration barrier is lower along the boundary. They span 0.29 eV, or 69% of the largest.", "with_the_segregation_energy_counted": {"about": "That difference plus the segregation energy is the change in the activation energy of the flux that this defect carries, while it's dilute and in equilibrium with the perfect crystal. A strongly bound one soon fills its sites, and then gains less. Another defect may carry more.", "easiest_direction_less_the_perfect_crystal_eV": {"r²SCAN": -1.68, "PBEsol": -1.63, "RPBE": -1.53}, "agreement": "The methods agree on the sign. In r²SCAN, PBEsol and RPBE that flux has a lower activation energy along the boundary. They span 0.15 eV, or 9% of the largest."}, "log10_rates": {"about": "The common logarithm of (kT/h) exp(−E/kT), per second, with that migration barrier as E. The prefactor is assumed, and entropies and correlation are left out, so it may be off by a few powers of ten. It's for a defect that is already there.", "at_100_C": {"easiest direction": {"r²SCAN": 1.7, "PBEsol": 5.9, "RPBE": 5.6, "spread": 4.2}, "perfect crystal": {"r²SCAN": -0.1, "PBEsol": 0.2, "RPBE": 1.1, "spread": 1.2}}, "at_400_C": {"easiest direction": {"r²SCAN": 6.9, "PBEsol": 9.3, "RPBE": 9.1, "spread": 2.4}, "perfect crystal": {"r²SCAN": 6.0, "PBEsol": 6.1, "RPBE": 6.6, "spread": 0.6}}}}, "structures": {"of": "N as an interstitial, at the boundary, relaxed in r²SCAN", "cell_A": [[9.056, 0.0, 0.0], [4.528, 9.0347, 0.0], [0.0, 0.0, 28.2001]], "boundary_at_z_A": 14.1, "symbols": "Mo Si Si Si Si Mo Si Si Si Si Mo Si Si Si Si Mo Si Si Si Si Mo Si Si Mo Si Si Mo Si Si Mo Si Si Mo Si Si Mo Si Si Mo Si Si Mo Si Si Mo Si Si Mo Si Si Mo Si Si Mo Si Si Mo Mo Si Si Mo Si Si Mo Si Si Mo Si Si Mo Si Si Mo Si Si Mo Si Si Mo Si Si Mo Si Si Mo Si Si Mo Si Si Mo Si Si Mo Mo Si Si Mo Si Si Mo Si Si Mo Si Si Mo Si Si Mo Si Si Mo Si Si Mo Si Si Mo Si Si Mo Si Si Mo Si Si Mo Si Si Mo Mo Si Si Mo Si Si Mo Si Si Mo Si Si Mo Si Si Mo Si Si Mo Si Si Mo Si Si Mo Si Si Mo Si Si Mo Si Si Mo Si Si Mo N", "lowest_form_A": [[1.13, 0.52, 0.0], [3.4, 4.01, 1.13], [1.13, 2.73, 1.34], [1.13, 2.73, 26.86], [3.4, 4.01, 27.07], [5.66, 0.52, 0.0], [7.92, 4.01, 1.13], [5.66, 2.73, 1.34], [5.66, 2.73, 26.86], [7.92, 4.01, 27.07], [5.66, 5.03, 0.0], [7.92, 8.53, 1.13], [5.66, 7.25, 1.34], [5.66, 7.25, 26.86], [7.92, 8.53, 27.07], [10.19, 5.03, 0.0], [12.45, 8.53, 1.13], [10.19, 7.25, 1.34], [10.19, 7.25, 26.86], [12.45, 8.53, 27.07], [3.38, 1.69, 2.2], [1.12, 0.55, 2.74], [3.38, 3.94, 3.55], [1.11, 2.81, 4.08], [3.37, 1.69, 4.74], [1.11, 0.53, 5.4], [3.37, 3.93, 6.08], [1.1, 2.81, 6.69], [3.36, 1.66, 7.39], [1.1, 0.54, 7.99], [3.36, 3.93, 8.68], [1.08, 2.79, 9.34], [3.35, 1.67, 10.04], [1.14, 0.52, 10.48], [3.32, 3.93, 11.4], [1.0, 2.78, 11.86], [3.44, 1.77, 12.82], [0.59, 0.38, 12.73], [3.51, 4.04, 14.16], [1.16, 0.63, 15.12], [3.52, 1.83, 15.59], [1.18, 2.86, 16.34], [3.44, 4.0, 16.88], [1.18, 0.59, 17.64], [3.44, 1.73, 18.23], [1.17, 2.84, 18.87], [3.44, 4.0, 19.53], [1.17, 0.59, 20.2], [3.43, 1.71, 20.82], [1.16, 2.85, 21.51], [3.42, 3.97, 22.12], [1.16, 0.57, 22.79], [3.42, 1.72, 23.46], [1.15, 2.83, 24.12], [3.41, 3.97, 24.65], [1.14, 0.56, 25.46], [3.41, 1.7, 26.0], [7.91, 1.69, 2.2], [5.65, 0.55, 2.74], [7.9, 3.95, 3.55], [5.64, 2.81, 4.08], [7.9, 1.69, 4.74], [5.63, 0.53, 5.4], [7.9, 3.93, 6.08], [5.63, 2.81, 6.69], [7.88, 1.66, 7.38], [5.62, 0.54, 8.0], [7.88, 3.94, 8.67], [5.62, 2.78, 9.34], [7.87, 1.66, 9.97], [5.61, 0.53, 10.54], [7.89, 3.95, 11.31], [5.64, 2.81, 11.88], [7.78, 1.83, 12.79], [5.63, 0.46, 12.97], [7.94, 4.01, 14.11], [5.7, 0.53, 15.25], [7.97, 1.8, 15.48], [5.72, 2.86, 16.34], [7.98, 4.0, 16.86], [5.71, 0.59, 17.68], [7.97, 1.72, 18.2], [5.71, 2.85, 18.87], [7.96, 4.0, 19.52], [5.7, 0.59, 20.2], [7.96, 1.71, 20.81], [5.69, 2.86, 21.51], [7.95, 3.97, 22.12], [5.68, 0.57, 22.8], [7.94, 1.72, 23.46], [5.68, 2.83, 24.12], [7.94, 3.97, 24.65], [5.67, 0.56, 25.46], [7.94, 1.7, 26.0], [7.91, 6.2, 2.2], [5.65, 5.07, 2.74], [7.91, 8.46, 3.55], [5.64, 7.32, 4.08], [7.9, 6.2, 4.74], [5.63, 5.05, 5.4], [7.9, 8.45, 6.08], [5.63, 7.33, 6.69], [7.89, 6.18, 7.39], [5.62, 5.05, 8.0], [7.89, 8.46, 8.68], [5.62, 7.29, 9.32], [7.89, 6.19, 9.99], [5.61, 5.04, 10.53], [7.9, 8.43, 11.37], [5.61, 7.26, 11.84], [7.9, 6.3, 12.77], [5.67, 4.99, 12.97], [8.03, 8.53, 14.09], [5.7, 5.05, 15.24], [7.97, 6.33, 15.45], [5.71, 7.4, 16.28], [7.96, 8.51, 16.86], [5.71, 5.13, 17.66], [7.96, 6.25, 18.2], [5.7, 7.37, 18.84], [7.96, 8.51, 19.52], [5.7, 5.11, 20.2], [7.96, 6.23, 20.81], [5.69, 7.37, 21.5], [7.95, 8.49, 22.12], [5.68, 5.09, 22.8], [7.94, 6.23, 23.46], [5.68, 7.35, 24.12], [7.94, 8.48, 24.65], [5.67, 5.08, 25.46], [7.94, 6.21, 26.0], [12.44, 6.2, 2.2], [10.18, 5.07, 2.74], [12.43, 8.46, 3.55], [10.17, 7.32, 4.08], [12.43, 6.2, 4.74], [10.16, 5.05, 5.4], [12.42, 8.45, 6.08], [10.16, 7.33, 6.69], [12.42, 6.17, 7.39], [10.15, 5.05, 8.0], [12.41, 8.45, 8.66], [10.15, 7.3, 9.35], [12.4, 6.17, 9.99], [10.13, 5.04, 10.55], [12.36, 8.39, 11.25], [10.16, 7.3, 11.9], [12.43, 6.27, 12.78], [10.18, 4.97, 12.98], [12.4, 8.52, 14.12], [10.27, 5.04, 15.24], [12.5, 6.32, 15.47], [10.22, 7.37, 16.31], [12.49, 8.51, 16.85], [10.22, 5.11, 17.67], [12.5, 6.25, 18.21], [10.23, 7.36, 18.86], [12.49, 8.51, 19.52], [10.22, 5.11, 20.2], [12.48, 6.23, 20.81], [10.22, 7.37, 21.51], [12.48, 8.49, 22.12], [10.21, 5.08, 22.8], [12.47, 6.23, 23.46], [10.21, 7.35, 24.12], [12.47, 8.48, 24.65], [10.2, 5.08, 25.46], [12.46, 6.21, 26.0], [1.92, 1.09, 13.54]], "top_of_the_easiest_route_A": [[1.13, 0.52, 0.0], [3.4, 4.01, 1.13], [1.13, 2.73, 1.34], [1.13, 2.73, 26.86], [3.4, 4.01, 27.07], [5.66, 0.52, 0.0], [7.92, 4.01, 1.13], [5.66, 2.73, 1.34], [5.66, 2.73, 26.86], [7.92, 4.01, 27.07], [5.66, 5.03, 0.0], [7.92, 8.53, 1.13], [5.66, 7.25, 1.34], [5.66, 7.25, 26.86], [7.92, 8.53, 27.07], [10.19, 5.03, 0.0], [12.45, 8.53, 1.13], [10.19, 7.25, 1.34], [10.19, 7.25, 26.86], [12.45, 8.53, 27.07], [3.38, 1.69, 2.19], [1.12, 0.56, 2.74], [3.38, 3.96, 3.55], [1.11, 2.82, 4.08], [3.38, 1.7, 4.73], [1.11, 0.55, 5.4], [3.37, 3.95, 6.07], [1.1, 2.83, 6.68], [3.37, 1.68, 7.37], [1.1, 0.56, 8.0], [3.36, 3.97, 8.66], [1.09, 2.81, 9.28], [3.35, 1.7, 10.0], [1.1, 0.56, 10.55], [3.36, 3.98, 11.3], [0.99, 2.84, 11.81], [3.53, 1.66, 12.67], [1.03, 0.46, 12.96], [3.45, 3.99, 14.24], [1.23, 0.51, 15.23], [3.49, 1.73, 15.62], [1.18, 2.83, 16.34], [3.44, 3.97, 16.88], [1.17, 0.56, 17.67], [3.44, 1.69, 18.23], [1.17, 2.82, 18.87], [3.43, 3.96, 19.54], [1.16, 0.56, 20.2], [3.43, 1.68, 20.83], [1.16, 2.83, 21.51], [3.42, 3.95, 22.13], [1.15, 0.55, 22.8], [3.42, 1.7, 23.47], [1.15, 2.82, 24.12], [3.41, 3.96, 24.65], [1.14, 0.56, 25.46], [3.41, 1.69, 26.0], [7.91, 1.69, 2.2], [5.65, 0.56, 2.74], [7.91, 3.96, 3.55], [5.64, 2.82, 4.08], [7.9, 1.7, 4.73], [5.64, 0.55, 5.4], [7.9, 3.95, 6.07], [5.63, 2.83, 6.69], [7.89, 1.68, 7.38], [5.62, 0.56, 8.0], [7.88, 3.97, 8.67], [5.62, 2.82, 9.34], [7.88, 1.68, 9.98], [5.62, 0.55, 10.54], [7.88, 3.98, 11.32], [5.63, 2.82, 11.88], [7.88, 1.79, 12.74], [5.72, 0.47, 12.99], [7.91, 4.0, 14.1], [5.71, 0.49, 15.25], [7.97, 1.78, 15.46], [5.71, 2.82, 16.34], [7.97, 3.96, 16.86], [5.71, 0.55, 17.68], [7.96, 1.69, 18.21], [5.7, 2.82, 18.87], [7.96, 3.96, 19.53], [5.69, 0.56, 20.21], [7.95, 1.68, 20.82], [5.69, 2.83, 21.51], [7.95, 3.95, 22.12], [5.68, 0.55, 22.8], [7.94, 1.7, 23.47], [5.68, 2.82, 24.12], [7.94, 3.96, 24.65], [5.67, 0.56, 25.46], [7.94, 1.69, 26.0], [7.91, 6.21, 2.19], [5.65, 5.08, 2.74], [7.91, 8.47, 3.55], [5.64, 7.34, 4.08], [7.9, 6.22, 4.73], [5.64, 5.07, 5.4], [7.9, 8.47, 6.08], [5.63, 7.35, 6.69], [7.89, 6.2, 7.38], [5.62, 5.08, 8.0], [7.89, 8.48, 8.67], [5.62, 7.33, 9.34], [7.88, 6.22, 9.99], [5.62, 5.08, 10.54], [7.88, 8.45, 11.34], [5.62, 7.3, 11.88], [7.89, 6.3, 12.76], [5.64, 5.0, 12.99], [7.95, 8.52, 14.11], [5.73, 5.02, 15.26], [7.96, 6.3, 15.45], [5.7, 7.35, 16.32], [7.97, 8.45, 16.89], [5.7, 5.08, 17.68], [7.96, 6.21, 18.21], [5.7, 7.33, 18.86], [7.96, 8.48, 19.53], [5.69, 5.08, 20.2], [7.95, 6.2, 20.82], [5.69, 7.35, 21.51], [7.95, 8.47, 22.13], [5.68, 5.07, 22.8], [7.94, 6.22, 23.47], [5.68, 7.34, 24.12], [7.94, 8.47, 24.65], [5.67, 5.08, 25.46], [7.94, 6.21, 26.0], [12.44, 6.21, 2.19], [10.18, 5.08, 2.74], [12.44, 8.47, 3.55], [10.17, 7.34, 4.08], [12.43, 6.22, 4.73], [10.16, 5.07, 5.4], [12.43, 8.47, 6.08], [10.16, 7.35, 6.69], [12.42, 6.2, 7.38], [10.15, 5.08, 7.98], [12.42, 8.48, 8.68], [10.15, 7.33, 9.34], [12.41, 6.21, 9.99], [10.13, 5.07, 10.52], [12.42, 8.46, 11.34], [10.15, 7.34, 11.88], [12.41, 6.27, 12.77], [10.14, 5.04, 12.96], [12.47, 8.52, 14.11], [10.22, 5.02, 15.22], [12.49, 6.29, 15.45], [10.23, 7.33, 16.31], [12.5, 8.47, 16.85], [10.23, 5.08, 17.67], [12.49, 6.21, 18.22], [10.22, 7.33, 18.86], [12.49, 8.48, 19.53], [10.22, 5.08, 20.2], [12.48, 6.2, 20.82], [10.22, 7.35, 21.51], [12.48, 8.47, 22.12], [10.21, 5.07, 22.8], [12.47, 6.22, 23.47], [10.2, 7.34, 24.12], [12.47, 8.47, 24.65], [10.2, 5.08, 25.46], [12.46, 6.21, 26.0], [2.23, 2.57, 13.39]]}, "run_times": ["search for forms and paths on the learned potential PET-MAD (169 atoms): 2,430 s on 16 vCPUs (Intel Xeon).", "r²SCAN relaxations of forms, paths and saddles in the DFT code, 59 runs (82 to 169 atoms): 27 to 9,615 s each on 8 vCPUs (AMD EPYC, AMD EPYC 9755, Intel Xeon).", "search for forms and paths on the learned potential PET-MAD, 20 runs (82 to 169 atoms): 20 to 2,032 s each on 8 vCPUs (AMD EPYC, Intel Xeon).", "r²SCAN single point, with a search for lower electronic states, in the DFT code, 13 runs (169 to 433 atoms): 43 to 118 s each on one H100.", "PBEsol stresses of the perfect crystal, for its lattice, in the DFT code (3 atoms): 20 s on 16 vCPUs (AMD EPYC).", "PBEsol single point, with a search for lower electronic states, in the DFT code, 6 runs (169 to 433 atoms): 25 to 38 s each on one H100.", "RPBE stresses of the perfect crystal, for its lattice, in the DFT code (3 atoms): 19 s on 16 vCPUs (AMD EPYC).", "RPBE single point, with a search for lower electronic states, in the DFT code, 6 runs (169 to 433 atoms): 25 to 40 s each on one H100.", "r²SCAN single point, with a search for lower electronic states, in the DFT code (168 atoms): 1,052 s on 16 vCPUs (AMD EPYC 9755).", "PBEsol single point, with a search for lower electronic states, in the DFT code (168 atoms): 683 s on 16 vCPUs (AMD EPYC 9755).", "RPBE single point, with a search for lower electronic states, in the DFT code (168 atoms): 697 s on 16 vCPUs (AMD EPYC 9755).", "r²SCAN single point, with a search for lower electronic states, in the DFT code, 6 runs (81 to 82 atoms): 309 to 821 s each on 8 vCPUs (AMD EPYC, Intel Xeon).", "PBEsol single point, with a search for lower electronic states, in the DFT code, 4 runs (81 to 82 atoms): 153 to 336 s each on 8 vCPUs (AMD EPYC, Intel Xeon).", "RPBE single point, with a search for lower electronic states, in the DFT code, 4 runs (81 to 82 atoms): 123 to 181 s each on 8 vCPUs (AMD EPYC).", "r²SCAN relaxation (82 atoms): 100 s on 8 vCPUs (AMD EPYC).", "rev-vdW-DF2 stresses of the perfect crystal, for its lattice, in the DFT code (3 atoms): 36 s on 16 vCPUs (Intel Xeon).", "rev-vdW-DF2 single point, with a search for lower electronic states, in the DFT code, 2 runs (81 to 82 atoms): 142 to 218 s each on 8 vCPUs (AMD EPYC, Intel Xeon).", "r²SCAN relaxation (433 atoms): 20 s on one H100.", "rev-vdW-DF2 single point, with a search for lower electronic states, in the DFT code, 2 runs (432 to 433 atoms): 28 to 55 s each on one H100."]}